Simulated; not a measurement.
{"material": "amorphous As₁₆Sb₈Se₇₆", "family": "chalcogenide glasses", "design": {"Ge": 0, "As": 16, "Sb": 8, "Si": 0, "Ga": 0, "chalcogens": {"Se": 100}}, "nominal_atomic_percent": {"As": 16, "Sb": 8, "Se": 76.0}, "method": "One small cell of this glass. Two learned potentials were used, both NEPs fitted to r²SCAN-D3. The second is the first, fitted further with 1,739 structures of Sb with S, Se or Te. The second quenched this cell from the melt, at the density of its own larger glasses. The first's quench, which is also among the runs, only gave the glass's own record its density. r²SCAN-D3 in the DFT code relaxed the atoms without spin, with the volume held, and HSE06 was run on the result. A gap lies between a cell's highest filled and lowest empty levels at Γ. The gap without tail states leaves about four orbitals per hundred atoms out of each band. The formation energy is from the elements' crystals, with no correction. The quench is many orders of magnitude faster than any real melt's, and the glass has no hydrogen or pores, so a deposited film may be denser or lighter. This composition may crystallise or unmix when it is really melted. The potentials' structures are approximate, which can leave the gaps a little too narrow, and the second's haven't been compared with measurements. No glass with Sb and without Ge was compared with measurements.", "check_against_measurements": "None of these values has been checked against measurements.", "atoms_in_the_cell": {"As": 12, "Sb": 6, "Se": 59}, "shows_crystalline_order": false, "formation_energy_ev_per_atom": -0.012, "r2scan_gap_ev": null, "r2scan_gap_without_tail_states_ev": 1.61, "hse06_gap_ev": null, "hse06_gap_without_tail_states_ev": 2.151, "relaxation": {"converged": true, "largest_force_left_ev_per_angstrom": 0.049}, "structure_from_the_learned_potential": {"cubic_cell_side_angstrom": 13.334, "positions_angstrom": {"As": [[10.373, 12.328, 8.486], [2.432, 8.645, 9.849], [7.814, 9.715, 7.436], [12.453, 4.229, 6.702], [2.45, 11.409, 4.511], [5.535, 11.133, 3.284], [9.603, 1.071, 7.196], [6.156, 2.639, 7.392], [2.14, 7.65, 3.431], [10.153, 4.698, 7.654], [12.367, 3.851, 0.165], [4.916, 5.441, 1.448]], "Sb": [[12.953, 6.265, 11.123], [3.725, 4.112, 9.696], [9.647, 8.397, 10.375], [6.766, 6.337, 7.828], [8.832, 0.036, 11.803], [0.011, 7.965, 6.239]], "Se": [[10.411, 5.933, 10.662], [1.993, 0.174, 9.677], [5.824, 8.547, 6.854], [9.355, 9.381, 4.308], [1.908, 0.328, 3.648], [8.564, 6.849, 0.911], [9.472, 2.497, 12.413], [3.868, 12.119, 9.513], [4.241, 5.671, 7.7], [0.094, 6.569, 4.047], [12.935, 0.754, 6.392], [4.643, 11.901, 5.374], [12.568, 12.035, 7.419], [5.114, 7.817, 1.186], [2.731, 3.016, 5.827], [1.133, 12.957, 11.796], [4.131, 6.051, 11.433], [7.725, 3.399, 2.07], [9.601, 10.195, 0.481], [9.11, 4.069, 5.535], [3.329, 10.651, 2.411], [12.699, 9.493, 11.812], [2.407, 0.951, 13.272], [9.399, 5.053, 2.138], [3.936, 1.613, 7.299], [9.666, 12.516, 0.795], [9.681, 2.717, 8.951], [13.226, 2.398, 8.093], [3.829, 5.515, 3.616], [5.617, 12.546, 0.051], [4.538, 1.058, 12.377], [6.093, 9.797, 10.9], [11.132, 13.025, 10.62], [5.863, 13.316, 2.262], [7.306, 5.57, 5.348], [3.033, 10.364, 8.195], [0.397, 5.927, 7.865], [7.248, 0.503, 7.284], [0.221, 12.913, 2.227], [2.992, 5.153, 13.318], [7.091, 7.899, 2.438], [2.535, 8.409, 5.655], [0.011, 3.662, 11.298], [8.456, 11.162, 5.56], [11.473, 10.236, 3.776], [0.193, 9.541, 9.599], [0.887, 3.5, 1.731], [6.14, 3.131, 9.765], [4.127, 3.082, 3.999], [12.505, 6.219, 0.362], [11.636, 9.589, 1.512], [9.7, 8.199, 7.79], [11.727, 1.002, 2.78], [1.23, 9.157, 13.29], [12.657, 3.026, 3.436], [3.083, 9.661, 11.959], [7.352, 3.226, 13.094], [7.172, 7.697, 10.881], [7.387, 11.131, 9.4]]}}, "structure_relaxed_by_dft": {"cubic_cell_side_angstrom": 13.334, "positions_angstrom": {"As": [[10.272, 12.325, 8.632], [1.667, 9.06, 9.562], [7.871, 9.869, 7.7], [12.608, 4.121, 5.954], [2.607, 10.672, 4.837], [6.17, 10.617, 3.603], [9.439, 0.876, 7.191], [6.293, 2.508, 7.879], [2.056, 7.629, 3.323], [10.266, 4.496, 6.945], [12.372, 4.178, 0.198], [4.902, 5.629, 1.536]], "Sb": [[13.076, 6.168, 10.854], [3.49, 4.06, 9.701], [9.509, 8.019, 10.677], [6.845, 6.045, 7.775], [8.631, 0.246, 11.737], [12.918, 7.82, 6.617]], "Se": [[10.528, 5.662, 10.482], [2.053, 0.543, 10.031], [6.109, 8.428, 6.972], [9.635, 9.741, 4.683], [2.04, 0.493, 4.103], [9.329, 6.862, 0.991], [9.085, 2.806, 11.846], [3.76, 12.321, 9.531], [4.169, 5.773, 7.884], [11.775, 6.911, 4.68], [12.576, 0.482, 5.976], [4.834, 11.33, 5.482], [12.444, 12.101, 7.558], [5.665, 7.806, 0.86], [3.731, 3.279, 5.422], [1.741, 0.241, 12.317], [3.656, 6.177, 11.342], [8.263, 3.391, 2.103], [9.281, 10.996, 1.008], [8.675, 3.649, 5.344], [3.077, 9.757, 2.657], [12.639, 10.924, 11.893], [3.529, 1.538, 13.136], [9.926, 5.156, 2.397], [4.057, 1.787, 7.239], [9.145, 0.013, 0.931], [10.099, 2.722, 8.554], [0.171, 2.261, 7.269], [3.925, 6.137, 3.677], [5.386, 11.61, 0.042], [5.399, 0.362, 12.266], [5.773, 8.693, 10.667], [11.014, 0.099, 10.64], [5.441, 12.483, 2.254], [7.399, 5.632, 5.211], [2.693, 10.74, 8.157], [0.309, 5.495, 7.646], [7.264, 0.334, 8.195], [1.169, 12.71, 2.313], [2.873, 5.842, 0.219], [7.591, 8.022, 2.146], [2.283, 8.234, 5.678], [0.172, 3.681, 11.409], [8.109, 11.616, 4.648], [11.534, 10.847, 3.974], [12.614, 9.696, 9.873], [0.735, 3.757, 1.857], [5.815, 3.028, 10.2], [3.944, 1.928, 3.548], [12.79, 6.559, 0.075], [11.487, 10.512, 1.585], [9.528, 8.138, 8.078], [12.325, 0.526, 1.846], [0.774, 9.439, 13.006], [12.552, 2.427, 3.098], [2.586, 9.895, 11.615], [7.461, 3.682, 13.307], [7.23, 6.791, 10.989], [7.23, 10.383, 10.051]]}}, "notes_on_the_results": {"why_null": "Values of r2scan_gap_ev and hse06_gap_ev that aren't known to be sound are left out."}, "run_times": ["the first learned potential's quench at 0.5 K/ps in LAMMPS, 4 melts to a run, 4 runs (400 atoms): 4,062 to 4,581 s each on 4 vCPUs (AMD EPYC, Intel Xeon).", "the second learned potential's quench at 0.5 K/ps in LAMMPS, 16 melts to a run: 6,333 s on 16 vCPUs (AMD EPYC).", "the second learned potential's quench of small cells in LAMMPS, 6 cells to a run: 140 s on 8 vCPUs (AMD EPYC).", "r²SCAN-D3 relaxation of the atoms in the DFT code, 6 cells to a run: 491 s on 16 vCPUs (Intel Xeon).", "HSE06 single point, 6 cells to a run: 795 s on 16 vCPUs (Intel Xeon).", "r²SCAN-D3 single point, 6 cells to a run: 90 s on 16 vCPUs (AMD EPYC)."]}